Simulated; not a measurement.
{"series": "Adsorption of OHx on bare wurtzite ZnO(10-10)", "what_changes": "the number of H", "about": "These values are gathered from the members' own records, and the series may have further members that aren't given here. A pair of members is compared in the methods that have both. The methods disagree on it if two put it in opposite orders, each by more than any stated margin, and it's otherwise too close to tell if one is within that margin. Signs are counted likewise. A percentage is null where the mean size is within the margin. Agreement between methods doesn't show that they're right.", "quantities": [{"quantity": "adsorption energy, in eV", "methods_and_checks": ["Plane-wave PAW DFT, with one adsorbate in a periodic slab's cell. A learned potential proposed the poses, r²SCAN+rVV10 relaxed the best, and the other functionals took its lowest structure, which they relaxed again on metals and left as it was elsewhere, so another form may be lower in them. Each value is for the lowest structure found in which the adsorbate stays whole, counted from the clean slab and the free adsorbate, and is negative for binding. A member that reacted in every start, or in effect in its lowest structure, is missing. Reactions weren't searched for and no barrier was calculated, so a member with no remark on a lower product may be only metastable too. Members can also differ in their cell, as each one's coverage shows, and unlike surfaces in their slab's thickness and in how fully they're ended."], "members": [{"member": "O", "note": "0.7 per nm²; O bonded to the surface's Zn at 1.86 Å, with 1 Zn–O bond of the slab opened; its class is unchecked against measurements", "r²SCAN+rVV10": -1.81, "rev-vdW-DF2": -2.15, "RPBE-D3": -1.88, "HSE06-D3": -1.64, "ωB97M-V": -1.73}, {"member": "OH", "note": "0.7 per nm²; O bonded to the surface's Zn at 1.99 Å; on a denser k-mesh than usual; this state may have a partly filled band, so its energy may depend more than usual on the coverage; its class is unchecked against measurements; its own record has a doubt", "r²SCAN+rVV10": -1.9, "rev-vdW-DF2": -2.1, "RPBE-D3": -1.96}, {"member": "H2O", "note": "0.7 per nm²; O bonded to the surface's Zn at 2.03 Å, hydrogen-bonded", "r²SCAN+rVV10": -1.28, "rev-vdW-DF2": -1.14, "RPBE-D3": -1.14, "HSE06-D3": -1.19, "ωB97M-V": -1.22}], "agreement": {"margin": 0.05, "all methods": {"on_each_member's_sign": {"agree": 3, "disagree": 0}, "on_each_pair's_order": {"agree": 2, "disagree": 0, "too_close_to_tell": 1}}, "rev-vdW-DF2 against r²SCAN+rVV10": {"on_each_member's_sign": {"agree": 3, "disagree": 0}, "on_each_pair's_order": {"agree": 2, "disagree": 0, "too_close_to_tell": 1}, "mean_difference": -0.133, "mean_absolute_difference_as_percent_of_the_mean_size": 13.6, "mean_absolute_difference_in_changes_between_members_as_percent_of_their_mean_size": 77.4}, "RPBE-D3 against r²SCAN+rVV10": {"on_each_member's_sign": {"agree": 3, "disagree": 0}, "on_each_pair's_order": {"agree": 3, "disagree": 0}, "mean_difference": 0.00333, "mean_absolute_difference_as_percent_of_the_mean_size": 5.4, "mean_absolute_difference_in_changes_between_members_as_percent_of_their_mean_size": 33.9}, "HSE06-D3 against r²SCAN+rVV10": {"on_each_member's_sign": {"agree": 2, "disagree": 0}, "on_each_pair's_order": {"agree": 1, "disagree": 0}, "mean_difference": 0.13, "mean_absolute_difference_as_percent_of_the_mean_size": 8.4, "mean_absolute_difference_in_changes_between_members_as_percent_of_their_mean_size": 15.1}, "ωB97M-V against r²SCAN+rVV10": {"on_each_member's_sign": {"agree": 2, "disagree": 0}, "on_each_pair's_order": {"agree": 1, "disagree": 0}, "mean_difference": 0.07, "mean_absolute_difference_as_percent_of_the_mean_size": 4.5, "mean_absolute_difference_in_changes_between_members_as_percent_of_their_mean_size": 3.8}}}]}